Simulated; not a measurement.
{"material": "Fm-3m Co₂MnSi(110) on F-43m ZnSe(110)", "family": "metals on semiconductors and insulators", "design": {"substrate": "ZnSe", "film": "Co2MnSi", "fit": 1}, "method": "One abrupt interface between two stoichiometric slabs in vacuum, at 0 K, with the film strained to the substrate. Indices are on the axes of each space group's standard setting. Each crystal was relaxed beforehand in r²SCAN+rVV10 in VASP. The learned potential PET-MAD ranked its faces and endings, and with D3 chose the arrangement, and but for magnetic metals and some other magnets set the film's thinning and inner displacements and each slab's far face, which DFT holds as they are. r²SCAN+rVV10 in our DFT code (PAW, 480 eV, dipole correction) relaxed up to 6 Å on each side of the interface, and the same atoms of each slab alone, for up to three pairs of endings. The values are those of the pair with the highest work of separation less the cost of its two cuts, which is the potential's less what the bare slabs gain in DFT. Band edges are those of the unstrained bulk crystals in HSE06, plus any spin–orbit shift from r²SCAN in VASP, lined up by the atoms' potentials in each slab's middle, and followed to the interface along any field there.", "check_against_measurements": {"summary": "The barriers were compared with published measurements on 249 pairs, whatever face was measured and with a pair's two barriers related by its measured gap, and were 0.45 eV off for electrons and 0.53 for holes (root mean square), with the largest misses on wide gaps. Their differences between two substrates under one metal beat predicting none, though for electrons only narrowly without the gaps of over 5 eV, but those between two metals on one substrate didn't: they were 0.44 eV off against 0.38, though 70% of those measured at 0.2 eV or more had the right sign. The works were compared with those of 62 pairs, mostly from liquid drops on ceramics or glass and then raised by 28% (the median by which the solid metals' calculated surface energies exceed their liquids' measured surface tensions), and were 0.76 J/m² too high on average, most of all on nitrides, SiC and diamond, and their differences were worse than predicting none (1.04 against 0.54 J/m²). The dipole is unchecked. Where two metals' barriers were calculated to differ by 0.65 eV or more, the measured difference was typically a third of that, so a ranking of metals is the calculation's, and may not hold in real contacts. The 25 electron barriers that were calculated at 0.6 eV or less, with 1.5 eV or more for holes, were 0.5 eV too low on average. About a fifth of the library was added after this comparison: most of its magnets, ordered alloys and semimetals, every crystal of over 24 atoms, and those with Pr, Nd or a noble gas. Eleven electron barriers with those metals, seven of them Cr's, were then 0.77 eV off, or 0.43 without Cr on BN, which was 2.2 eV too low. Three more were stopped unfinished.", "properties": {"electron barrier": {"bar": "missed, with an error in a change of substrate of 0.63 eV, against a bar of 0.40 and 1.31 for predicting no change", "least_change_taken_as_resolved": "0.65 eV"}, "hole barrier": {"bar": "missed, with an error in a change of substrate of 0.80 eV, against a bar of 0.40 and 1.71 for predicting no change", "least_change_taken_as_resolved": "0.8 eV"}}, "failed": {"a barrier's change between two metals on one substrate": "an error of 0.44 eV, against a bar of 0.40 and 0.38 for predicting no change", "work of separation": "an error in a change of 1.04 J/m², against a bar of 0.45 and 0.54 for predicting no change"}}, "known_limit": "Against measurements of liquid metals on crystals with a gap, this method's works of separation did worse than predicting no change. They are those of ideal, clean faces, and can be many times the measured ones, above all on diamond, SiC and nitrides. Our DFT code often warns that a k-mesh, which is shifted off Γ, lacks the crystal's symmetry. For 107 bulk crystals with that warning, the HSE06 gaps were within 0.1 eV of VASP's. Its effect on the slabs is untested.", "warnings": ["Nothing tests how far the two crystals would react in time, or whether this interface could be grown. Other faces, endings or oxygen contents can give very different values."], "caution": "Some of these results are doubtful; see the notes after them.", "substrate": {"formula": "ZnSe", "space_group": "F-43m", "lattice_lengths_A": [5.645, 5.645, 5.645], "face": "(110)", "cells_in_the_ending": 1, "outer_planes_before_relaxing": "ZnSe, ZnSe at 2.0 Å", "on_the_relaxed_bare_face": "each element's outermost atom lies at a depth of 0.0 Å for Se and 0.6 Å for Zn", "hse06_gap_eV": 2.34, "r2scan_rvv10_gap_without_spin_orbit_coupling_eV": 1.87, "spin_orbit_coupling_included": true, "bare_ionisation_energy_eV": 6.18, "bare_electron_affinity_eV": 3.84}, "film": {"formula": "Co2MnSi", "space_group": "Fm-3m", "lattice_lengths_A": [5.573, 5.573, 5.573], "face": "(110)", "cells_in_the_ending": 1, "outer_planes_before_relaxing": "Co₂MnSi, Co₂MnSi at 2.0 Å", "on_the_relaxed_bare_face": "each element's outermost atom lies at a depth of 0.0 Å for Mn, 0.1 Å for Co and 0.2 Å for Si", "note": "The lattice lengths are the unstrained crystal's, and the bare levels the strained film's.", "bare_work_function_eV": 4.77}, "fit": "1 cell of Co₂MnSi(110) on 1 of ZnSe(110), with [1-10] along [1-10], in 22.5 Å² and 44 atoms; the film is strained by +1.3% and +1.3% in the plane and −1.4% along its normal", "values": {"electron_barrier_eV": 0.13, "hole_barrier_eV": 2.21, "work_of_separation_J_per_m2": 1.64, "shortest_distance_across_A": 2.37, "interface_dipole_eV": 0.79}, "standard_errors": {"electron_barrier_eV": 0.2, "hole_barrier_eV": 0.2, "interface_dipole_eV": 0.2}, "definitions": {"electron_barrier_eV": "The substrate's conduction edge less the Fermi level.", "hole_barrier_eV": "The Fermi level less the substrate's valence edge.", "work_of_separation_J_per_m2": "The energy to part the interface into two relaxed slabs, with the film still strained.", "shortest_distance_across_A": "The shortest distance between an atom of the substrate and one of the film.", "interface_dipole_eV": "How far joining raises the film's levels against the substrate's, from where a common vacuum level puts them.", "standard_errors": "Rough allowances for tied endings, a field in a slab, charge in r²SCAN's bands or a semimetal's gap on the k-mesh. They aren't statistical, and leave out the method's own error."}, "search": ["the learned potential PET-MAD, with D3's dispersion, relaxed 32 placings, and has a work of separation of 1.51 J/m² for this one", "ZnSe ends, before relaxing and in one cell of its face, in ZnSe, ZnSe at 2.0 Å", "Co₂MnSi ends, before relaxing and in one cell of its face, in Co₂MnSi, Co₂MnSi at 2.0 Å", "the potential has no spin, and was given Ni in place of Co", "in the search, ferromagnetic Co₂MnSi kept its bulk's structure throughout"], "other_endings": [], "bonding": "shortest distance across 2.37 Å (Co–Se, the film's atom first); contacts within 1.17 times their covalent radii and 0.7 Å of both atoms' shortest: Co–Se 8.9 per nm² at 2.37–2.47 Å, Si–Zn 4.4 per nm² at 2.40 Å, Mn–Zn 4.4 per nm² at 2.60 Å, Co–Zn 8.9 per nm² at 2.64–2.88 Å, Mn–Se 8.9 per nm² at 2.69–2.76 Å", "structure": {"cell_A": [[3.991, 0.0, 0.0], [0.0, 5.645, 0.0], [0.0, 0.0, 43.2]], "symbols": "Zn Se Zn Se Zn Se Zn Se Zn Se Zn Se Zn Se Zn Se Zn Se Zn Se Co Co Mn Si Co Co Mn Si Co Co Mn Si Co Co Mn Si Co Co Mn Si Co Co Mn Si", "substrate_atoms": 20, "positions_from_the_learned_potential_A": [[1.99, 3.24, 7.32], [3.99, 4.36, 6.68], [0.0, 5.63, 8.75], [2.0, 1.41, 8.85], [2.0, 2.83, 10.85], [0.0, 4.25, 10.81], [0.0, 0.0, 12.82], [2.0, 1.41, 12.82], [2.0, 2.82, 14.82], [0.0, 4.23, 14.82], [0.0, 0.0, 16.81], [2.0, 1.41, 16.81], [2.0, 2.82, 18.81], [0.0, 4.23, 18.81], [0.0, 0.01, 20.76], [2.0, 1.41, 20.83], [2.01, 2.84, 22.77], [0.0, 4.22, 22.77], [0.0, 5.47, 24.78], [1.97, 1.46, 24.84], [3.42, 2.67, 36.52], [3.42, 5.49, 36.52], [1.42, 4.08, 36.52], [1.42, 1.26, 36.52], [1.42, 5.49, 34.57], [1.42, 2.67, 34.57], [3.42, 1.26, 34.57], [3.42, 4.08, 34.57], [3.42, 2.67, 32.63], [3.42, 5.49, 32.63], [1.42, 4.08, 32.63], [1.42, 1.26, 32.63], [1.42, 5.49, 30.69], [1.42, 2.67, 30.69], [3.42, 1.26, 30.69], [3.42, 4.08, 30.69], [3.42, 2.67, 28.75], [3.42, 5.49, 28.75], [1.42, 4.08, 28.75], [1.42, 1.26, 28.75], [1.42, 5.49, 26.8], [1.42, 2.67, 26.8], [3.42, 1.26, 26.8], [3.42, 4.08, 26.8]], "relaxed_positions_A": [[1.99, 3.24, 7.32], [3.99, 4.36, 6.68], [0.0, 5.63, 8.75], [2.0, 1.41, 8.85], [2.0, 2.83, 10.85], [0.0, 4.25, 10.81], [0.0, 0.0, 12.82], [2.0, 1.41, 12.82], [2.0, 2.82, 14.82], [0.0, 4.23, 14.82], [0.0, 0.0, 16.81], [2.0, 1.41, 16.81], [2.0, 2.82, 18.81], [0.0, 4.23, 18.81], [-0.02, 0.02, 20.79], [1.98, 1.41, 20.8], [1.95, 2.84, 22.78], [-0.04, 4.24, 22.78], [0.03, 5.34, 24.9], [1.92, 1.6, 24.91], [3.85, 2.87, 36.61], [3.85, 5.69, 36.61], [1.85, 4.28, 36.61], [1.85, 1.46, 36.61], [1.85, 5.69, 34.67], [1.85, 2.87, 34.67], [3.85, 1.46, 34.67], [3.85, 4.28, 34.67], [3.85, 2.87, 32.73], [3.85, 5.69, 32.73], [1.85, 4.28, 32.73], [1.85, 1.46, 32.73], [1.86, 5.7, 30.76], [1.86, 2.87, 30.76], [3.86, 1.46, 30.78], [3.86, 4.28, 30.77], [3.86, 2.84, 28.84], [3.86, 5.72, 28.8], [1.86, 4.3, 28.81], [1.86, 1.45, 28.8], [1.87, 5.64, 26.78], [1.87, 2.9, 26.88], [3.87, 1.51, 26.76], [3.86, 4.22, 27.02]], "largest_force_eV_per_A": 0.07}, "notes_on_the_results": {"warnings": ["The Fermi level has reached r²SCAN's own conduction band, whose carriers hold it back, so the barriers are less sure. The edges are read just behind the relaxed atoms."]}, "run_times": ["structure search with the learned potential PET-MAD and D3 (44 atoms): 84 s on 16 vCPUs (AMD EPYC).", "r²SCAN+rVV10 potentials and edges of a bulk crystal in our DFT code (2 atoms): 5 s on 16 vCPUs (Intel Xeon).", "HSE06 band edges of a bulk crystal in our DFT code (2 atoms): 6 s on 16 vCPUs (AMD EPYC).", "r²SCAN+rVV10 relaxation of a slab in our DFT code, 3 runs (20 to 44 atoms): 33 to 540 s each on 16 vCPUs (AMD EPYC, Intel Xeon).", "r²SCAN+rVV10 single point of a slab in our DFT code, 3 runs (20 to 44 atoms): 30 to 207 s each on 16 vCPUs (AMD EPYC)."]}